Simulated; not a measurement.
{"reaction": "CoCp2 + SiH(OSiH3)3 → CoHCp + Si(OSiH3)3(cyclo[CHCHCHCHCH])", "site": "SiH(OSiH3)3 stands for a hydride. The surface is silica.", "what": "Exchange. It breaks Co–C and Si–H, and makes Co–H and Si–C.", "abbreviations": {"Cp": "cyclopentadienyl, C5H5"}, "about": "In area-selective deposition, unwanted growth often starts at a few sites or flaws of the surface that should stay bare. This is one first reaction at such a site, of a precursor, a fragment of one, an inhibitor, a co-reactant or a by-product. The second reactant is a small molecule that stands for one site of a surface, and its other groups only cap the bonds that would go on into the solid. It's free in the gas, so it lacks the solid's stiffness, crowding and neighbouring sites, and a cap that bends round and binds can set a value or a trend. Each molecule is taken as a monomer, though some dimerise, as many of Al's do. The entropies and rates are those of two free molecules, so they don't give a chance of sticking to a surface. The reaction was listed by rule, so the same pair may react faster in another way, and its molecules may never have been made. A complex may be held by a cap, and needn't be the lowest. Formulas show which atoms were joined at the start, and no multiple bonds.", "method": {"program": "PySCF 2.15.1, in Gaussian basis sets with density fitting. Elements beyond Kr have scalar-relativistic core potentials, and lighter ones no relativity.", "search": "The learned potential OrbMol-v2 searched each molecule's shapes, conformers and spins. It sought the path from random guesses with the bonds half made, and by drawing the free molecules together, and followed each saddle down on both sides. Isomers of one complex are taken to interconvert freely.", "structures": "The lowest few forms of each molecule and the lowest path's saddles were relaxed in ωB97X-D3(BJ), in def2-TZVP with def2-SVP on C and H. So were that path's intermediates, and the reactants' complex and the deepest one where the potential binds them by over 34 kJ/mol, in one whole spin. That functional also gave the harmonic vibrations (by finite differences), the dipoles, the Mayer bond orders and the Hirshfeld charges, whose free atoms are spherical, spin-restricted Hartree–Fock ones.", "energies": "Single points on those structures in def2-TZVPD, with no counterpoise correction. ωB97M-V is the main method, and each molecule has the spin that is lowest in it. Open shells are unrestricted, and so is a singlet saddle, pair's complex or molecule with a partly filled d shell, where ωB97X-D3(BJ) finds that lower. Those states were tested for stability only in that functional, from which the others start. The d⁰ molecules of Cr, Ru and Os were tested too, unless a doubt says otherwise, but are taken as open shells only where all four functionals prefer that by 8 kJ/mol or more, since exact exchange favours it. Other singlet molecules are restricted and untested. r²SCAN has no exact exchange, and usually puts barriers too low. Spin–orbit coupling is left out, but for the levels of free O, OH and halogen atoms, which are from separate first-order PBE0 runs in our DFT code.", "thermal_terms": "Ideal gases at 1 bar, of rigid rotors with unscaled harmonic vibrations, each in one conformer. The entropy of modes under about 100 cm⁻¹ is damped by Grimme's formula. All the methods share these terms.", "rates": "Transition-state theory from the free reactants over each saddle, with Eckart's tunnelling. That is in series with their meeting, as hard spheres 5 Å across, and with the products' parting, by detailed balance with such a meeting (or for a single product, with its falling apart at kT/h). They're forward rates, in the limit of high pressure, with any complex in a steady state. An error of 10 kJ/mol changes one eightfold at 300 °C. The shared entropies' error can be tenfold too, and isn't in the spread."}, "known_errors": ["Against measurements on small molecules, ωB97M-V missed three of our five marks. Its reaction enthalpies are off by 7 kJ/mol on average (8%) in 27 cases with no transition metal, which passed, and by 20 (24%) in 14 with one, which missed. Its 16 rates of abstraction are off threefold on average, which passed. Its 12 other rates are off twentyfold, and their changes between like cases by 106%, which missed. The worst are its only two of transition metals: Ti(NMe2)4 with NH3 is ten million times too slow, for no known reason, and Fe(CO)4 with H2, which changes spin, 20,000 times too fast. Its 20 activation energies are off by 7 kJ/mol (42%), which missed. In that order CCSD(T), which lacks that Ti case, is off by 6%, 16%, elevenfold, eightfold and 21%. Four more cases have no calculated rate. Nearly all the rates are of silanes and germanes, and none is of Mo, W, Ru, Rh or Ir, nor of an exchange between centres, a silylation, an addition to an oxo or a transfer of O.", "In 47 random cases with a rate, most of them small, a separate search from other random starts gave one over ten times higher in 1 (2%), by 300,000 times, and over ten times lower in 2.", "DFT refines only the potential's lowest saddle for a stage, unless that fails. ", "No site's model was checked against a measurement on a surface. So a small difference between two sites may be chance."], "molecules": {"CoCp2": {"spin": "doublet", "other_spins_over_it_kJ_mol": {"quartet": {"ωB97M-V": 6.2, "PW6B95-D3(BJ)": 14.9, "PBE0-D3(BJ)": 9.6, "r²SCAN-D4": 52.0}}, "reacting_bonds": ["Co–C 2.08 Å, order 0.49; summed over that group's 5 donor atoms, 2.18"], "charges_e": ["Co +0.12"], "dipole_D": 0.0, "symmetry_number": 10}, "SiH(OSiH3)3": {"spin": "singlet", "reacting_bonds": ["Si–H 1.47 Å, order 0.97"], "charges_e": ["Si +0.56"], "dipole_D": 0.9, "symmetry_number": 3}, "CoHCp": {"spin": "quartet", "reacting_bonds": ["Co–H 1.57 Å, order 0.98"], "charges_e": ["Co +0.26"], "dipole_D": 1.93, "symmetry_number": 1}, "Si(OSiH3)3(cyclo[CHCHCHCHCH])": {"spin": "singlet", "reacting_bonds": ["Si–C 1.87 Å, order 0.98"], "charges_e": ["Si +0.56"], "dipole_D": 0.71, "symmetry_number": 1}}, "reaction_enthalpy_at_298_K_kJ_mol": {"ωB97M-V": 122.9, "PW6B95-D3(BJ)": 141.1, "PBE0-D3(BJ)": 119.9, "r²SCAN-D4": 172.2, "range": "52.3 kJ/mol, 38% of their mean size", "signs": "agree"}, "of_which_zero_point_kJ_mol": -6.2, "reaction_entropy_at_298_K_J_mol_K": 27.6, "ωB97M-V_reaction_free_energy_at_1_bar_kJ_mol": {"100 °C": 112.1, "200 °C": 108.5, "300 °C": 104.7, "400 °C": 100.8}, "paths": [{"whole_spin": "doublet", "tries": 248, "path": "The lowest found, which DFT didn't confirm whole, so it has no rate. A lower one may exist.", "stages": [{"no_saddle_in_DFT": "The potential has one between the reactants' complex and the products' complex. Its run crashed, or ran out of time or memory."}], "lowest_complexes_found": [{"what": "the products' complex", "enthalpy_over_the_free_reactants_at_298_K_kJ_mol": {"ωB97M-V": 52.4, "PW6B95-D3(BJ)": 66.1, "PBE0-D3(BJ)": 44.0, "r²SCAN-D4": 38.8, "range": "27.3 kJ/mol, 54% of their mean size", "signs": "agree"}, "entropy_at_298_K_J_mol_K": -197.0, "parting": ["Co–C 2.03 Å, order 0.53; summed over that group's 5 donor atoms, 1.21", "Si–H 2.53 Å, order 0.06"], "forming": ["Co–H 1.47 Å, order 0.74", "Si–C 1.87 Å, order 0.99"], "charge_on_the_first_reactants_atoms_e": 0.09, "spin_on_them": 1.02}]}, {"whole_spin": "quartet", "tries": 248, "path": "The lowest found. A lower one may exist.", "stages": [{"imaginary_mode_cm-1": "95i", "enthalpy_over_the_free_reactants_at_298_K_kJ_mol": {"ωB97M-V": 93.2, "PW6B95-D3(BJ)": 94.9, "PBE0-D3(BJ)": 80.7, "r²SCAN-D4": 131.4, "range": "50.7 kJ/mol, 51% of their mean size", "signs": "agree"}, "of_which_zero_point_kJ_mol": 9.3, "entropy_at_298_K_J_mol_K": -190.7, "parting": ["Co–C 2.41 Å, order 0.30; summed over that group's 5 donor atoms, 0.50", "Si–H 1.60 Å, order 0.56"], "forming": ["Co–H 1.73 Å, order 0.37", "Si–C 2.35 Å, order 0.33"], "other_bonds_between_the_two": ["Co–Si 2.65 Å, order 0.25", "Co–O 2.18 Å, order 0.26", "C–Si 2.17 Å, order 0.57"], "charge_on_the_first_reactants_atoms_e": 0.2, "spin_on_them": 2.88, "structure_Å": "Co 0.00 0.00 0.00; C 0.67 1.83 -1.22; H 1.68 2.24 -1.16; C -0.42 2.16 -0.35; H -0.39 2.89 0.46; C -1.55 1.39 -0.76; H -2.55 1.43 -0.31; C -1.16 0.60 -1.87; H -1.79 -0.12 -2.40; C 0.21 0.86 -2.15; H 0.80 0.39 -2.93; C 2.21 -2.10 2.04; H 2.46 -3.14 2.22; C 3.00 -1.14 1.39; H 3.94 -1.33 0.88; C 2.33 0.10 1.45; H 2.70 1.04 1.04; C 1.11 -0.06 2.14; H 0.44 0.73 2.49; C 1.00 -1.45 2.49; H 0.31 -1.86 3.22; Si 1.43 -3.30 -1.91; H 1.61 -4.60 -2.60; H 2.75 -2.64 -1.74; H 0.56 -2.42 -2.73; O 0.74 -3.61 -0.45; Si 0.30 -2.53 0.74; H 1.03 -1.39 -0.10; O -1.19 -1.77 0.44; Si -2.64 -2.05 1.20; H -2.52 -1.77 2.65; H -3.61 -1.10 0.60; H -3.09 -3.44 0.97; O -0.25 -3.70 1.81; Si -0.34 -5.33 1.61; H -0.97 -5.88 2.84; H 1.01 -5.93 1.47; H -1.17 -5.70 0.44"}]}], "rates": {"whole_spin": "quartet", "caution": "Some of these results are doubtful; see the notes after them.", "°C": [100, 200, 300, 400], "log10_rate_constant_cm3_per_molecule_and_s": {"ωB97M-V": [-29.4, -26.4, -24.4, -23.0], "PW6B95-D3(BJ)": [-29.6, -26.6, -24.6, -23.2], "PBE0-D3(BJ)": [-27.7, -25.0, -23.3, -22.1], "r²SCAN-D4": [-34.8, -30.6, -27.9, -26.0], "range": [7.1, 5.6, 4.6, 3.9]}, "ωB97M-V_log10_chance_per_collision": [-19.8, -16.8, -14.9, -13.5], "ωB97M-V_limited_at_300_°C_by": "a saddle", "ωB97M-V_tunnelling_factor_at_the_highest_saddle": [1.0, 1.0, 1.0, 1.0], "notes_on_the_results": {"caution": ["The doublet path has no rate, and may lie lower, so the real rate may be far higher than the one given."]}}, "doubts": ["Some of these results are doubtful; see the notes after them."], "notes_on_the_results": {"doubts": ["The highest saddle is also held by another of the model's groups (Co–O 2.18 Å, order 0.26). Unless that is a neighbouring group of the site itself, a surface may not offer it, so the saddle may lie too low.", "The rate is the quartet path's, which the reactants in their lowest spins can reach only by a change of spin. That crossing wasn't calculated, and can make it far slower.", "The doublet path has no rate, and may lie lower, so the real rate may be far higher than the one given."]}, "run_times": ["search over shapes, conformers and spins, with the learned potential OrbMol-v2, 3 runs (12 to 21 atoms): 43 to 168 s each on 4 vCPUs (AMD EPYC, Intel Xeon).", "ωB97X-D3(BJ) relaxations and vibrations, and single points in four functionals, in PySCF, 3 runs (12 to 21 atoms): 1,118 to 5,357 s each on 8 vCPUs (AMD EPYC).", "search over shapes, conformers and spins, with the learned potential OrbMol-v2 (26 atoms): 172 s on 16 vCPUs (AMD EPYC).", "ωB97X-D3(BJ) relaxations and vibrations, and single points in four functionals, in PySCF (26 atoms): 2,479 s on 16 vCPUs (AMD EPYC).", "search for a reaction's path, with the learned potential OrbMol-v2, 4 runs (38 atoms): 4,139 to 5,045 s each on 16 vCPUs (AMD EPYC, Intel Xeon).", "a saddle search in PySCF, with no result as it passed its time limit: 60,004 s on 32 vCPUs (Intel Xeon).", "a saddle search in PySCF, with no result as it passed its time limit: 60,004 s on 60 vCPUs (AMD EPYC).", "ωB97X-D3(BJ) relaxation of a complex, its vibrations, and single points in four functionals, in PySCF (38 atoms): 21,907 s on 32 vCPUs (AMD EPYC).", "ωB97X-D3(BJ) saddle search and vibrations, and single points in four functionals, in PySCF (38 atoms): 29,782 s on 32 vCPUs (Intel Xeon)."]}